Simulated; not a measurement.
{"title": "Ordered monolayers of R–PO(OH)₂ (R = phenyl) on bare tetragonal W₂N(001), of the β-Mo₂N type, with an N-rich top layer", "method": "Plane-wave PAW DFT in VASP 6.6.1, at 0 K with no vibrations. rev-vdW-DF2 relaxed the structures, and r²SCAN+rVV10, optB88-vdW and BEEF-vdW are single points on those. The three vdW-DFs use VASP's recommended PAW datasets at 500 eV, and r²SCAN+rVV10 harder ones at 600 eV. The single points have real-space projectors, a dipole correction and on a metal a finer mesh of k-points than the relaxations. Smearing is Gaussian, of 0.15 eV on a metal and otherwise 0.03, and energies are extrapolated to none. At each density, rigid molecules with extended chains were packed from random starts, the learned potential PET-MAD-S with D3 relaxed and varied the best of those, and DFT relaxed the lowest few. The free molecule is the lowest of up to four conformers, with its chain extended. A second search on the potential began from the lowest arrangements of the heads and their protons that it had found with ethyl tails. Further searches started with a ring lying flat on the face, and at each density also with an upright molecule beside it. That one was free to leave the face.", "known_errors": "This kind of calculation missed our marks against measured monolayers, each of which was compared at its measured density, or else at the one with the lowest energy per molecule. For 33 layers the change of work function was off by 0.5 to 0.6 eV (69 to 87%, by the functional), mostly too negative, which is about as poor as guessing one value. Only 8 of those were measured from a clean face, and there rev-vdW-DF2 was off by 0.4 eV (56%). The tilts of 22 were off by 23° (109%), mostly too large. The thicknesses of 13 were off by 18%, and the densities of 18 by 19%, both mostly too small. The energies are unchecked. A second, harder search of 55 random layers found a packing over 0.1 eV lower for 3 of them, by up to 0.3 eV (16%). It moved their changes of work function, which depend strongly on the packing, by about 0.14 eV (12%) on average, and by up to 1.6 eV. Finer k-points moved 16 layers' energies by at most 0.02 eV (0.3% on average). The layer is a perfect crystal with at most three molecules in its cell, on a flat face. So small a cell can space the heads unevenly, which overstates a layer's crowding. A real layer has disordered chains, domains and pinholes, and may rebuild the face, as thiolates do on Cu, Ag and Au by binding adatoms. The search started from the stated form of the head, with acidic protons free to move, so another form may be lower. No barrier to forming the layer, or to its falling apart, was calculated. The energies leave out the entropy that a gas loses on binding, and any solvent, so they don't by themselves say which density forms. ", "face": {"name": "bare tetragonal W₂N(001), of the β-Mo₂N type, with an N-rich top layer", "made": "The slab was cut from the bulk crystal, with 4 atomic layers. The lowest 2 are held at the bulk's places. A wide search with a learned potential then found this form, in which the second layer's N have moved up into the top one. In rev-vdW-DF2, in our DFT code and a larger cell, it's 2.9 eV per nm² lower than the relaxed cut. It keeps the lattice constants of r²SCAN+rVV10, and was relaxed again in each layer's own cell.", "caveat": "This ordered crystal is a model of the cubic phase, whose N atoms are disordered. In r²SCAN+rVV10 this slab can have weak magnetic moments, which may be an artefact of the functional. The values here are with no spin. A layer may bind the face as it was cut so much more strongly as to undo this form, which the search didn't try."}, "molecule": {"formula": "C₆H₇O₃P", "smiles": "OP(=O)(O)c1ccccc1", "R": "phenyl"}, "equation": "R–PO(OH)₂ → RPO₃H* + ½ H₂", "notation": "* marks what is on the face, and a negative energy is downhill from the clean face and the gas. A tilt is from the face's normal, and the thickness runs from the clean face's highest atom to each molecule's highest, both other than H, and is averaged over the cell's molecules. The change of work function is that of the vacuum level over the face, against that under the slab.", "layers": [{"molecules_per_nm²": 3.64, "area_per_molecule_Å²": 27.5, "molecules_in_the_cell": 2, "k_points": "5×7", "energy_of_the_equation_per_molecule_eV": {"rev-vdW-DF2": -3.57, "r²SCAN+rVV10": -3.94, "optB88-vdW": -3.79, "BEEF-vdW": -3.02}, "energy_per_area_in_rev-vdW-DF2_eV_per_nm²": -13.0, "change_of_work_function_eV": {"rev-vdW-DF2": -1.12, "r²SCAN+rVV10": -0.94, "optB88-vdW": -1.07, "BEEF-vdW": -1.0}, "work_function_of_the_clean_slab_eV": {"rev-vdW-DF2": 4.01, "r²SCAN+rVV10": 3.65, "optB88-vdW": 4.02, "BEEF-vdW": 3.97}, "tilt_of_each_tail_degrees": [26, 26], "thickness_Å": 6.7, "each_molecule's_bonds_to_the_face_Å": ["O–W 2.12, O–W 2.22", "O–W 2.13, O–W 2.20"], "packings_relaxed_with_the_potential": 236, "DFT's_other_packings_above_it_eV_per_molecule": [0.11, 0.11]}], "structure_of_one_layer": {"molecules_per_nm²": 3.64, "cell_Å": [[-3.026, 9.077, 0.0], [-6.051, 0.0, 0.0], [0.0, 0.0, 36.0]], "atoms_Å": ["W -6.05 3.03 1.00 held", "N -1.51 1.51 1.14 held", "W 0.00 0.00 1.29 held", "W -4.54 1.51 2.96 held", "N -3.03 0.00 3.10 held", "W -7.56 7.56 3.25 held", "W -6.03 0.00 5.09", "W -3.08 6.10 5.18", "W -7.58 7.45 7.04", "W -4.57 7.70 7.03", "N -2.98 3.02 7.21", "N -3.16 6.06 7.27", "W -3.03 -0.00 1.00 held", "N -7.56 7.56 1.14 held", "W -6.05 6.05 1.29 held", "W -4.54 7.56 2.96 held", "N -3.03 6.05 3.10 held", "W -4.54 4.54 3.25 held", "W -6.03 6.07 5.10", "W -6.11 3.06 5.17", "W -4.53 4.46 7.00", "W -7.58 4.63 7.03", "N -5.95 0.00 7.17", "N -6.11 3.06 7.30", "W -3.03 6.05 1.00 held", "N -4.54 4.54 1.14 held", "W -3.03 3.03 1.29 held", "W -1.51 4.54 2.96 held", "N -6.05 3.03 3.10 held", "W -1.51 1.51 3.25 held", "W -3.03 3.03 5.10", "W -3.06 0.01 5.17", "W -1.50 1.45 7.03", "W -4.57 1.61 6.99", "N -5.95 6.05 7.17", "N -6.18 9.11 7.26", "O -4.46 10.46 9.15", "P -4.91 9.25 9.95", "O -4.58 7.90 9.24", "O -6.45 9.29 10.26", "C -4.12 9.37 11.55", "C -4.70 8.76 12.67", "C -4.10 8.88 13.93", "C -2.91 9.61 14.06", "C -2.33 10.21 12.94", "C -2.93 10.10 11.69", "H -6.96 8.48 9.89", "H -5.64 8.20 12.57", "H -4.56 8.41 14.80", "H -2.44 9.70 15.04", "H -1.39 10.76 13.04", "H -2.49 10.59 10.82", "O -1.55 7.26 9.24", "P -1.89 5.91 9.95", "O -1.45 4.69 9.15", "O -3.43 5.88 10.26", "C -1.10 5.81 11.56", "C 0.08 5.08 11.71", "C 0.68 4.99 12.97", "C 0.09 5.60 14.08", "C -1.10 6.32 13.92", "C -1.70 6.44 12.67", "H -3.94 6.69 9.89", "H 0.53 4.59 10.85", "H 1.62 4.44 13.08", "H 0.55 5.52 15.06", "H -1.57 6.80 14.79", "H -2.63 6.99 12.55"]}, "run_times": ["rev-vdW-DF2 relaxation of a molecule in VASP, with the learned potential PET-MAD-S choosing the steps, 2 runs (17 atoms): 363 to 450 s each on 32 vCPUs (AMD EPYC, Intel Xeon).", "single points of a molecule in VASP, in rev-vdW-DF2, optB88-vdW, BEEF-vdW (17 atoms): 207 s on 32 vCPUs (Intel Xeon).", "single points of a molecule in VASP, in r²SCAN+rVV10 (17 atoms): 248 s on 32 vCPUs (AMD EPYC).", "rev-vdW-DF2 relaxation of a molecule in VASP, with the learned potential PET-MAD-S choosing the steps (2 atoms): 160 s on 8 vCPUs (AMD EPYC).", "single points of a molecule in VASP, in rev-vdW-DF2, optB88-vdW, BEEF-vdW (2 atoms): 206 s on 8 vCPUs (AMD EPYC).", "single points of a molecule in VASP, in r²SCAN+rVV10 (2 atoms): 183 s on 8 vCPUs (AMD EPYC).", "search over packings with the learned potential PET-MAD-S and D3, 8 runs (60 to 68 atoms): 462 to 850 s each on 32 vCPUs (AMD EPYC, Intel Xeon).", "rev-vdW-DF2 relaxation in VASP, with the learned potential PET-MAD-S choosing the steps, 3 runs (68 atoms): 3,130 to 4,629 s each on 32 vCPUs (AMD EPYC).", "rev-vdW-DF2 relaxation in VASP, with the learned potential PET-MAD-S choosing the steps, 2 runs (36 atoms): 3,452 to 6,399 s each on 16 vCPUs (AMD EPYC, Intel Xeon).", "single points in VASP, in rev-vdW-DF2, optB88-vdW, BEEF-vdW (68 atoms): 4,103 s on 32 vCPUs (AMD EPYC).", "single points in VASP, in r²SCAN+rVV10, 2 runs (36 to 68 atoms): 2,392 to 3,436 s each on 32 vCPUs (AMD EPYC).", "single points in VASP, in rev-vdW-DF2, with spin (68 atoms): 1,351 s on 32 vCPUs (AMD EPYC).", "single points in VASP, in rev-vdW-DF2, optB88-vdW, BEEF-vdW (36 atoms): 2,963 s on 16 vCPUs (Intel Xeon)."]}